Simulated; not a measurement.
{"series": "Pairs of a vacancy of O with a defect on a site of O in polar orthorhombic HfO2, at the charge -2", "what_changes": "the partner", "about": "These values are gathered from the members' own records, and the series may have further members that aren't given here. A pair of members is compared in the methods that have both. The methods disagree on it if two put it in opposite orders, each by more than any stated margin, and it's otherwise too close to tell if one is within that margin. Signs are counted likewise. A percentage is null where the mean size is within the margin. Agreement between methods doesn't show that they're right.", "quantities": [{"quantity": "the relaxation volume with the Fermi level tied to the valence band's edge, in Å³", "methods_and_checks": ["Plane-wave PAW DFT, from supercells' stresses, with each method on its own lattice. Against measurements, and as a share of their mean size, HSE06 missed the volumes of 12 dopants in Si, Ge, GaAs and diamond by 20% on average, the pressure shifts of 16 levels in Si, Ge, GaAs and InP by 19%, and the traceless dipoles of 6 defects in Si and diamond by 26%, with every clear sign right. Most of those levels' shifts are largely the band's own. No other host was checked, and so no oxide or nitride."], "members": [{"member": "C on a site of O", "HSE06": 5.8, "DD-r²SCAN": 6.2, "r²SCAN": 5.9}, {"member": "a vacancy of O", "HSE06": -0.5, "DD-r²SCAN": 0.0, "r²SCAN": -0.2}], "agreement": {"margin": 0.7, "all methods": {"on_each_member's_sign": {"agree": 1, "disagree": 0, "too_close_to_tell": 1}, "on_each_pair's_order": {"agree": 1, "disagree": 0}}, "DD-r²SCAN against HSE06": {"on_each_member's_sign": {"agree": 1, "disagree": 0, "too_close_to_tell": 1}, "on_each_pair's_order": {"agree": 1, "disagree": 0}, "mean_difference": 0.45, "mean_absolute_difference_as_percent_of_the_mean_size": 14.3, "mean_absolute_difference_in_changes_between_members_as_percent_of_their_mean_size": 1.6}, "r²SCAN against HSE06": {"on_each_member's_sign": {"agree": 1, "disagree": 0, "too_close_to_tell": 1}, "on_each_pair's_order": {"agree": 1, "disagree": 0}, "mean_difference": 0.2, "mean_absolute_difference_as_percent_of_the_mean_size": 6.3, "mean_absolute_difference_in_changes_between_members_as_percent_of_their_mean_size": 3.2}}}]}